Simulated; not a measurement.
{"formula": "SrBi4Si3O13", "space_group": "P6_3", "property": "elastic stiffness", "method": {"name": "r²SCAN, from the stresses under strains of about 1% with the atoms relaxed, at 0 K", "program": "dft", "known_error": "In our tests of r²SCAN on semiconductors and insulators without moments, the bulk modulus was typically 6% from the measured one (167 crystals), and the shear modulus 4%, mostly too high (57)."}, "notes": ["The constants are the independent ones, in Voigt's notation, with x along a and y in the plane of a and b.", "The first three moduli are a polycrystal's, as Hill's means of Reuss's and Voigt's bounds, and they give the sound speeds and the Debye temperature. The hydrostatic bulk modulus is a single crystal's, in the limit of zero pressure. The minimum conductivity is Cahill's estimate of what vibrations alone would carry in the same solid fully disordered, at high temperature, and isn't the crystal's.", "An elastically stable crystal can still have unstable vibrations.", "The values leave out spin–orbit coupling.", "The remaining notes are on the crystal's structure and ground state.", "With spin–orbit coupling a gap in r²SCAN is usually too narrow, so it needn't be nearer the real one than the gap without."], "caution": "The crystal's structure or ground state is in some doubt; see the notes after the results.", "structure": {"cell": {"a": 9.671, "c": 7.227}, "sites": [["Sr", "2b", "1/3", "2/3", -0.0046], ["Bi", "2b", "1/3", "2/3", 0.4825], ["Bi", "6c", 0.0137, 0.2385, 0.7901], ["Si", "6c", 0.0231, 0.6214, 0.752], ["O", "2a", 0, 0, 0.3497], ["O", "6c", 0.0697, 0.7395, 0.5704], ["O", "6c", 0.0984, 0.7513, 0.9223], ["O", "6c", 0.1179, 0.5228, 0.7431], ["O", "6c", 0.1678, 0.4939, 0.2703]], "relaxed_in": "r²SCAN", "starting_structure": "a guess, made by putting other elements into another crystal's structure, and relaxing or resizing it with learned potentials"}, "values": {"bulk_modulus_GPa": 77.2, "shear_modulus_GPa": 48.4, "young_modulus_GPa": 120, "poisson_ratio": 0.24, "elastically_stable": true, "elastic_constants_GPa": {"C11": 157, "C12": 47.5, "C13": 41.8, "C33": 124, "C44": 43.4}, "density_g_per_cm3": 6.9, "hydrostatic_bulk_modulus_GPa": 76.7, "bulk_modulus_bounds_GPa": [76.7, 77.8], "shear_modulus_bounds_GPa": [48.0, 48.7], "universal_anisotropy_index": 0.09, "bulk_over_shear_modulus": 1.6, "young_moduli_along_x_y_z_GPa": [135, 135, 107], "linear_compressibilities_along_x_y_z_per_TPa": [3.77, 3.77, 5.51], "longitudinal_sound_speed_km_per_s": 4.53, "transverse_sound_speed_km_per_s": 2.65, "mean_sound_speed_km_per_s": 2.94, "debye_temperature_K": 363, "minimum_lattice_thermal_conductivity_W_per_m_K": 0.94}, "ground_state": {"method": "r²SCAN", "program": "dft", "energy_above_hull_meV_per_atom": 7, "magnetic_order": "none"}, "notes_on_the_results": {"notes": ["The remaining notes are on the crystal's structure and ground state.", "The ground state's band edges weren't searched for again with spin–orbit coupling, so its gap with that may be too wide.", "Without spin–orbit coupling, a wide gap in r²SCAN of an oxide of Bi is typically within about 10% of the measured edge of absorption."]}, "run_times": {"this_property": ["r²SCAN relaxation in a fixed cell for the elastic constants, 5 runs (42 atoms, 36 k-points): from 31 s (4 steps) to 2.0 min (7 steps) on 16 vCPUs (AMD EPYC), summing to 6.3 min."]}}